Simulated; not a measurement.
{"series": "Ni clusters on monolayer MoSe₂", "what_changes": "the number of atoms", "about": "These values are gathered from the members' own records, and the series may have further members that aren't given here. A pair of members is compared in the methods that have both. The methods disagree on it if two put it in opposite orders, each by more than any stated margin, and it's otherwise too close to tell if one is within that margin. Signs are counted likewise. A percentage is null where the mean size is within the margin. Agreement between methods doesn't show that they're right.", "quantities": [{"quantity": "heaped less flat, for the whole cluster (positive if flat is lower), in eV", "methods_and_checks": ["Slab DFT in our DFT code, on the lowest flat and heaped clusters that a search with learned potentials and DFT found. Each semilocal method relaxed those, and any hybrid's or VASP's values are single points. A positive binding is a gain. One that breaks or much stretches a bond of the slab counts as reacted, and is used only where no other was found, or where most clusters react. A cluster is heaped if an atom sits on top of others, or stands over 1.2 Å above one and clearly further from the slab, so an upright one counts. Any other is called flat, and can be tilted, puckered or even three-dimensional. Either may be a saddle. This method missed our own marks against measurements. In r²SCAN+rVV10, dimers' binding on metals had a median error of 47% (0.09 eV; always guessing the measured median gives 34%), too strong in 6 of 14, with the right sign in 10 of 11 changes over 0.1 eV. Lone atoms' binding, nearly all on metals, had a median error of 26% (0.53 eV; always guessing the measured median gives 15%), too strong in 21 of 26, with the right sign in 48 of 62 changes over 0.1 eV. Whether the flat cluster of six is the lower gave the observed wetting in 50 of 59 pairs, and wrongly said 'wets' in 9 and 'does not wet' in 0, while guessing that metals alone are wetted gets 50. No nitride, silica or passivated face was among these. The search can miss a form's lowest cluster, and the slab, its mesh or a sheet's cell can be too small. A search of twice the effort from another seed, on 25 random pairs whose surface mostly stays intact, ended over 0.1 eV lower for 8 of 129 structures and as much higher for 1 (by at most 1.2 eV, or 11% of that one's binding against free atoms). It found 6 forms that the first hadn't, and missed 3. With a denser mesh (and a metal one layer thicker) or a wider sheet, the binding per atom of 12 clusters of four against free atoms moved by at most 0.09 eV (2%). Heaped less flat moved by at most 0.11 eV (10% of its mean size), but for one case whose new search missed the lowest heap, by 2.0 eV."], "members": [{"member": "2 atoms", "note": "Its own record lists doubts.", "r²SCAN+rVV10": 0.91, "PBEsol": 1.67, "rev-vdW-DF2": 1.16, "HSE06+D3(BJ)": 0.32}, {"member": "3 atoms", "note": "A reacted structure lies 1.5 eV lower in r²SCAN+rVV10. Its own record lists doubts.", "r²SCAN+rVV10": 0.47, "PBEsol": 0.89, "rev-vdW-DF2": 0.56}, {"member": "4 atoms", "note": "A reacted structure lies 1.9 eV lower in r²SCAN+rVV10. Its own record lists doubts.", "r²SCAN+rVV10": -0.5, "PBEsol": -0.31, "rev-vdW-DF2": -0.53, "HSE06+D3(BJ)": -0.87}, {"member": "5 atoms", "note": "A reacted structure lies 2.5 eV lower in r²SCAN+rVV10. Its own record lists doubts.", "r²SCAN+rVV10": -0.27, "PBEsol": 0.07, "rev-vdW-DF2": -0.27}, {"member": "6 atoms", "note": "Its flat form's atoms differ in height by 1.1 Å, so that form isn't a level layer. Its own record lists doubts.", "r²SCAN+rVV10": -1.04, "PBEsol": -0.39, "rev-vdW-DF2": -0.61, "HSE06+D3(BJ)": -1.12}], "agreement": {"margin": 0.05, "all methods": {"on_each_member's_sign": {"agree": 4, "disagree": 1}, "on_each_pair's_order": {"agree": 10, "disagree": 0}}, "PBEsol against r²SCAN+rVV10": {"on_each_member's_sign": {"agree": 4, "disagree": 1}, "on_each_pair's_order": {"agree": 10, "disagree": 0}, "mean_difference": 0.472, "mean_absolute_difference_as_percent_of_the_mean_size": 74.0, "mean_absolute_difference_in_changes_between_members_as_percent_of_their_mean_size": 29.8}, "rev-vdW-DF2 against r²SCAN+rVV10": {"on_each_member's_sign": {"agree": 5, "disagree": 0}, "on_each_pair's_order": {"agree": 10, "disagree": 0}, "mean_difference": 0.148, "mean_absolute_difference_as_percent_of_the_mean_size": 25.1, "mean_absolute_difference_in_changes_between_members_as_percent_of_their_mean_size": 24.0}, "HSE06+D3(BJ) against r²SCAN+rVV10": {"on_each_member's_sign": {"agree": 3, "disagree": 0}, "on_each_pair's_order": {"agree": 3, "disagree": 0}, "mean_difference": -0.347, "mean_absolute_difference_as_percent_of_the_mean_size": 42.4, "mean_absolute_difference_in_changes_between_members_as_percent_of_their_mean_size": 26.2}}}, {"quantity": "binding of the last atom, against a lone adatom, in eV", "methods_and_checks": ["Slab DFT in our DFT code, on the lowest flat and heaped clusters that a search with learned potentials and DFT found. Each semilocal method relaxed those, and any hybrid's or VASP's values are single points. A positive binding is a gain. One that breaks or much stretches a bond of the slab counts as reacted, and is used only where no other was found, or where most clusters react. A cluster is heaped if an atom sits on top of others, or stands over 1.2 Å above one and clearly further from the slab, so an upright one counts. Any other is called flat, and can be tilted, puckered or even three-dimensional. Either may be a saddle. This method missed our own marks against measurements. In r²SCAN+rVV10, dimers' binding on metals had a median error of 47% (0.09 eV; always guessing the measured median gives 34%), too strong in 6 of 14, with the right sign in 10 of 11 changes over 0.1 eV. Lone atoms' binding, nearly all on metals, had a median error of 26% (0.53 eV; always guessing the measured median gives 15%), too strong in 21 of 26, with the right sign in 48 of 62 changes over 0.1 eV. Whether the flat cluster of six is the lower gave the observed wetting in 50 of 59 pairs, and wrongly said 'wets' in 9 and 'does not wet' in 0, while guessing that metals alone are wetted gets 50. No nitride, silica or passivated face was among these. The search can miss a form's lowest cluster, and the slab, its mesh or a sheet's cell can be too small. A search of twice the effort from another seed, on 25 random pairs whose surface mostly stays intact, ended over 0.1 eV lower for 8 of 129 structures and as much higher for 1 (by at most 1.2 eV, or 11% of that one's binding against free atoms). It found 6 forms that the first hadn't, and missed 3. With a denser mesh (and a metal one layer thicker) or a wider sheet, the binding per atom of 12 clusters of four against free atoms moved by at most 0.09 eV (2%). Heaped less flat moved by at most 0.11 eV (10% of its mean size), but for one case whose new search missed the lowest heap, by 2.0 eV."], "members": [{"member": "2 atoms", "note": "Its own record lists doubts.", "r²SCAN+rVV10": -0.12, "PBEsol": -0.07, "rev-vdW-DF2": -0.12, "HSE06+D3(BJ)": -0.36}, {"member": "3 atoms", "note": "A reacted structure lies 1.5 eV lower in r²SCAN+rVV10. Its own record lists doubts.", "r²SCAN+rVV10": 0.24, "PBEsol": 0.21, "rev-vdW-DF2": 0.24}, {"member": "4 atoms", "note": "A reacted structure lies 1.9 eV lower in r²SCAN+rVV10. Its own record lists doubts.", "r²SCAN+rVV10": 0.24, "PBEsol": 0.12, "rev-vdW-DF2": 0.3}, {"member": "5 atoms", "note": "A reacted structure lies 2.5 eV lower in r²SCAN+rVV10. Its own record lists doubts.", "r²SCAN+rVV10": 0.18, "PBEsol": 0.06, "rev-vdW-DF2": 0.13}, {"member": "6 atoms", "note": "Its flat form's atoms differ in height by 1.1 Å, so that form isn't a level layer. Its own record lists doubts.", "r²SCAN+rVV10": 0.83, "PBEsol": 0.13, "rev-vdW-DF2": 0.39}], "agreement": {"margin": 0.05, "all methods": {"on_each_member's_sign": {"agree": 5, "disagree": 0}, "on_each_pair's_order": {"agree": 7, "disagree": 2, "too_close_to_tell": 1}}, "PBEsol against r²SCAN+rVV10": {"on_each_member's_sign": {"agree": 5, "disagree": 0}, "on_each_pair's_order": {"agree": 7, "disagree": 1, "too_close_to_tell": 2}, "mean_difference": -0.184, "mean_absolute_difference_as_percent_of_the_mean_size": 63.4, "mean_absolute_difference_in_changes_between_members_as_percent_of_their_mean_size": 81.1}, "rev-vdW-DF2 against r²SCAN+rVV10": {"on_each_member's_sign": {"agree": 5, "disagree": 0}, "on_each_pair's_order": {"agree": 9, "disagree": 0, "too_close_to_tell": 1}, "mean_difference": -0.086, "mean_absolute_difference_as_percent_of_the_mean_size": 34.2, "mean_absolute_difference_in_changes_between_members_as_percent_of_their_mean_size": 53.6}}}, {"quantity": "energy per atom over the bulk metal, in eV", "methods_and_checks": ["Slab DFT in our DFT code, on the lowest flat and heaped clusters that a search with learned potentials and DFT found. Each semilocal method relaxed those, and any hybrid's or VASP's values are single points. A positive binding is a gain. One that breaks or much stretches a bond of the slab counts as reacted, and is used only where no other was found, or where most clusters react. A cluster is heaped if an atom sits on top of others, or stands over 1.2 Å above one and clearly further from the slab, so an upright one counts. Any other is called flat, and can be tilted, puckered or even three-dimensional. Either may be a saddle. This method missed our own marks against measurements. In r²SCAN+rVV10, dimers' binding on metals had a median error of 47% (0.09 eV; always guessing the measured median gives 34%), too strong in 6 of 14, with the right sign in 10 of 11 changes over 0.1 eV. Lone atoms' binding, nearly all on metals, had a median error of 26% (0.53 eV; always guessing the measured median gives 15%), too strong in 21 of 26, with the right sign in 48 of 62 changes over 0.1 eV. Whether the flat cluster of six is the lower gave the observed wetting in 50 of 59 pairs, and wrongly said 'wets' in 9 and 'does not wet' in 0, while guessing that metals alone are wetted gets 50. No nitride, silica or passivated face was among these. The search can miss a form's lowest cluster, and the slab, its mesh or a sheet's cell can be too small. A search of twice the effort from another seed, on 25 random pairs whose surface mostly stays intact, ended over 0.1 eV lower for 8 of 129 structures and as much higher for 1 (by at most 1.2 eV, or 11% of that one's binding against free atoms). It found 6 forms that the first hadn't, and missed 3. With a denser mesh (and a metal one layer thicker) or a wider sheet, the binding per atom of 12 clusters of four against free atoms moved by at most 0.09 eV (2%). Heaped less flat moved by at most 0.11 eV (10% of its mean size), but for one case whose new search missed the lowest heap, by 2.0 eV."], "members": [{"member": "2 atoms", "note": "Its own record lists doubts.", "r²SCAN+rVV10": 2.07, "PBEsol": 1.9, "rev-vdW-DF2": 1.93}, {"member": "3 atoms", "note": "A reacted structure lies 1.5 eV lower in r²SCAN+rVV10. Its own record lists doubts.", "r²SCAN+rVV10": 1.97, "PBEsol": 1.82, "rev-vdW-DF2": 1.83}, {"member": "4 atoms", "note": "A reacted structure lies 1.9 eV lower in r²SCAN+rVV10. Its own record lists doubts.", "r²SCAN+rVV10": 1.92, "PBEsol": 1.8, "rev-vdW-DF2": 1.76}, {"member": "5 atoms", "note": "A reacted structure lies 2.5 eV lower in r²SCAN+rVV10. Its own record lists doubts.", "r²SCAN+rVV10": 1.9, "PBEsol": 1.8, "rev-vdW-DF2": 1.76}, {"member": "6 atoms", "note": "Its flat form's atoms differ in height by 1.1 Å, so that form isn't a level layer. Its own record lists doubts.", "r²SCAN+rVV10": 1.78, "PBEsol": 1.79, "rev-vdW-DF2": 1.71}], "agreement": {"margin": 0.04, "all methods": {"on_each_member's_sign": {"agree": 5, "disagree": 0}, "on_each_pair's_order": {"agree": 4, "disagree": 0, "too_close_to_tell": 6}}, "PBEsol against r²SCAN+rVV10": {"on_each_member's_sign": {"agree": 5, "disagree": 0}, "on_each_pair's_order": {"agree": 4, "disagree": 0, "too_close_to_tell": 6}, "mean_difference": -0.106, "mean_absolute_difference_as_percent_of_the_mean_size": 5.7, "mean_absolute_difference_in_changes_between_members_as_percent_of_their_mean_size": 63.1}, "rev-vdW-DF2 against r²SCAN+rVV10": {"on_each_member's_sign": {"agree": 5, "disagree": 0}, "on_each_pair's_order": {"agree": 9, "disagree": 0, "too_close_to_tell": 1}, "mean_difference": -0.13, "mean_absolute_difference_as_percent_of_the_mean_size": 6.7, "mean_absolute_difference_in_changes_between_members_as_percent_of_their_mean_size": 27.7}}}]}